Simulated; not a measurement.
{"series": "A film of a monoclinic (P2₁/c) fluorite-type crystal (001), 8 cation planes thick, at the polar bulk's lattice, between Rh(110) electrodes", "what_changes": "the film", "about": "These values are gathered from the members' own records, and the series may have further members that aren't given here. A pair of members is compared in the methods that have both. The methods disagree on it if two put it in opposite orders, each by more than any stated margin, and it's otherwise too close to tell if one is within that margin. Signs are counted likewise. A percentage is null where the mean size is within the margin. Agreement between methods doesn't show that they're right.", "quantities": [{"quantity": "the mean of the two faces' electron barriers, with HSE06's band edges, in eV", "methods_and_checks": ["Each is a shorted, periodic stack at 0 K, relaxed in r²SCAN+rVV10 in VASP from one domain, with interfaces that the learned potential PET-MAD proposed. The other methods are single points on that structure. The electrodes are strained onto the film, by amounts and in cells that can differ between members. An alloy is one ordered arrangement. A stack with an electrode of pure Fe, Co or Ni has collinear spin, and any other has no spin, even if it's magnetic. A barrier is the distance from the Fermi level to the film's band edge, extrapolated to its outermost cations along the straight line of the electrostatic potential at its middle's atoms, whose slope is the field. In a polar (001) fluorite that line is fitted with a tail from each face, which falls to 31% a plane, so its field is the one that the middle would have without the faces' distortions. The values with HSE06's edges are r²SCAN+rVV10's, moved by HSE06's shift of the edge in the film's bulk, so for one bulk their changes are r²SCAN+rVV10's own. These ideal interfaces miss our marks against measured ones, which are rough, oxidised and full of defects. Our 52 barriers with HSE06's edges are a mean of 0.6 eV (28%) off, counting three that we couldn't calculate as wholly wrong, and their changes between electrodes 0.47 eV (94%), with 71% of signs right. In GaN the Fermi level always came out too near the valence band, by up to 1.2 eV. In our own tests, HSE06 in the whole stack differed from its edges alone by a mean of 0.15 eV, and by up to 0.7 (25%). An electrode twice as thick moved two stacks' barriers by up to 0.07 eV (3%), and Quantum ESPRESSO matched VASP's PBEsol barriers to a mean of 0.01 eV (under 1%). Faces of nearly the same energy can have very different barriers, and the search can miss a lower one. Between HfO₂, Hf₀.₅Zr₀.₅O₂ and ZrO₂ on one electrode, beyond the usual shift between those films, 30% of the barriers differed by over 0.25 eV (14% of their mean), and the worst by 2.5 eV, which can reverse the change on switching. So such a difference may come from the face that was found, and not from the film or electrode."], "members": [{"member": "HfO₂", "note": "Its cell has 79 Å², with an electrode strained by up to 3%.", "HSE06's edges on r²SCAN+rVV10's line-up": 2.12}, {"member": "Hf₀.₅Zr₀.₅O₂", "note": "Its cell has 79 Å², with an electrode strained by up to 2%.", "HSE06's edges on r²SCAN+rVV10's line-up": 1.86}, {"member": "ZrO₂", "note": "Its cell has 80 Å², with an electrode strained by up to 2%.", "HSE06's edges on r²SCAN+rVV10's line-up": 1.78}]}, {"quantity": "the mean of the two faces' electron barriers, in eV", "methods_and_checks": ["Each is a shorted, periodic stack at 0 K, relaxed in r²SCAN+rVV10 in VASP from one domain, with interfaces that the learned potential PET-MAD proposed. The other methods are single points on that structure. The electrodes are strained onto the film, by amounts and in cells that can differ between members. An alloy is one ordered arrangement. A stack with an electrode of pure Fe, Co or Ni has collinear spin, and any other has no spin, even if it's magnetic. A barrier is the distance from the Fermi level to the film's band edge, extrapolated to its outermost cations along the straight line of the electrostatic potential at its middle's atoms, whose slope is the field. In a polar (001) fluorite that line is fitted with a tail from each face, which falls to 31% a plane, so its field is the one that the middle would have without the faces' distortions. These ideal interfaces miss our marks against measured ones, which are rough, oxidised and full of defects. Our 52 barriers with HSE06's edges are a mean of 0.6 eV (28%) off, counting three that we couldn't calculate as wholly wrong, and their changes between electrodes 0.47 eV (94%), with 71% of signs right. In GaN the Fermi level always came out too near the valence band, by up to 1.2 eV. In our own tests, HSE06 in the whole stack differed from its edges alone by a mean of 0.15 eV, and by up to 0.7 (25%). An electrode twice as thick moved two stacks' barriers by up to 0.07 eV (3%), and Quantum ESPRESSO matched VASP's PBEsol barriers to a mean of 0.01 eV (under 1%). Faces of nearly the same energy can have very different barriers, and the search can miss a lower one. Between HfO₂, Hf₀.₅Zr₀.₅O₂ and ZrO₂ on one electrode, beyond the usual shift between those films, 30% of the barriers differed by over 0.25 eV (14% of their mean), and the worst by 2.5 eV, which can reverse the change on switching. So such a difference may come from the face that was found, and not from the film or electrode."], "members": [{"member": "HfO₂", "note": "Its cell has 79 Å², with an electrode strained by up to 3%.", "r²SCAN+rVV10": 1.72, "PBEsol": 1.43, "LDA": 1.38, "RPBE": 1.58, "TASK": 2.17}, {"member": "Hf₀.₅Zr₀.₅O₂", "note": "Its cell has 79 Å², with an electrode strained by up to 2%.", "r²SCAN+rVV10": 1.47, "PBEsol": 1.23, "LDA": 1.18, "RPBE": 1.31, "TASK": 1.85}, {"member": "ZrO₂", "note": "Its cell has 80 Å², with an electrode strained by up to 2%.", "r²SCAN+rVV10": 1.39, "PBEsol": 1.15, "LDA": 1.11, "RPBE": 1.22, "TASK": 1.74}], "agreement": {"margin": 0.05, "all methods": {"on_each_member's_sign": {"agree": 3, "disagree": 0}, "on_each_pair's_order": {"agree": 3, "disagree": 0}}, "PBEsol against r²SCAN+rVV10": {"on_each_member's_sign": {"agree": 3, "disagree": 0}, "on_each_pair's_order": {"agree": 3, "disagree": 0}, "mean_difference": -0.257, "mean_absolute_difference_as_percent_of_the_mean_size": 16.8, "mean_absolute_difference_in_changes_between_members_as_percent_of_their_mean_size": 15.2}, "LDA against r²SCAN+rVV10": {"on_each_member's_sign": {"agree": 3, "disagree": 0}, "on_each_pair's_order": {"agree": 3, "disagree": 0}, "mean_difference": -0.303, "mean_absolute_difference_as_percent_of_the_mean_size": 19.9, "mean_absolute_difference_in_changes_between_members_as_percent_of_their_mean_size": 18.2}, "RPBE against r²SCAN+rVV10": {"on_each_member's_sign": {"agree": 3, "disagree": 0}, "on_each_pair's_order": {"agree": 3, "disagree": 0}, "mean_difference": -0.157, "mean_absolute_difference_as_percent_of_the_mean_size": 10.3, "mean_absolute_difference_in_changes_between_members_as_percent_of_their_mean_size": 9.1}, "TASK against r²SCAN+rVV10": {"on_each_member's_sign": {"agree": 3, "disagree": 0}, "on_each_pair's_order": {"agree": 3, "disagree": 0}, "mean_difference": 0.393, "mean_absolute_difference_as_percent_of_the_mean_size": 25.8, "mean_absolute_difference_in_changes_between_members_as_percent_of_their_mean_size": 30.3}}}, {"quantity": "the energy over the polar capacitor's, in meV per formula unit", "methods_and_checks": ["Each is a shorted, periodic stack at 0 K, relaxed in r²SCAN+rVV10 in VASP from one domain, with interfaces that the learned potential PET-MAD proposed. The other methods are single points on that structure. The electrodes are strained onto the film, by amounts and in cells that can differ between members. An alloy is one ordered arrangement. A stack with an electrode of pure Fe, Co or Ni has collinear spin, and any other has no spin, even if it's magnetic. These energies have no measured values to be checked against. Faces of nearly the same energy can have very different barriers, and the search can miss a lower one. Between HfO₂, Hf₀.₅Zr₀.₅O₂ and ZrO₂ on one electrode, beyond the usual shift between those films, 30% of the barriers differed by over 0.25 eV (14% of their mean), and the worst by 2.5 eV, which can reverse the change on switching. So such a difference may come from the face that was found, and not from the film or electrode."], "members": [{"member": "HfO₂", "note": "Its cell has 79 Å², with an electrode strained by up to 3%.", "r²SCAN+rVV10": -38.36, "PBEsol": -52.62, "LDA": -37.92, "RPBE": -104.18}, {"member": "Hf₀.₅Zr₀.₅O₂", "note": "Its cell has 79 Å², with an electrode strained by up to 2%.", "r²SCAN+rVV10": -31.3, "PBEsol": -47.88, "LDA": -30.87, "RPBE": -105.32}, {"member": "ZrO₂", "note": "Its cell has 80 Å², with an electrode strained by up to 2%.", "r²SCAN+rVV10": -32.29, "PBEsol": -45.32, "LDA": -30.12, "RPBE": -96.1}], "agreement": {"margin": 3.0, "all methods": {"on_each_member's_sign": {"agree": 3, "disagree": 0}, "on_each_pair's_order": {"agree": 1, "disagree": 0, "too_close_to_tell": 2}}, "PBEsol against r²SCAN+rVV10": {"on_each_member's_sign": {"agree": 3, "disagree": 0}, "on_each_pair's_order": {"agree": 2, "disagree": 0, "too_close_to_tell": 1}, "mean_difference": -14.6, "mean_absolute_difference_as_percent_of_the_mean_size": 43.0, "mean_absolute_difference_in_changes_between_members_as_percent_of_their_mean_size": 50.3}, "LDA against r²SCAN+rVV10": {"on_each_member's_sign": {"agree": 3, "disagree": 0}, "on_each_pair's_order": {"agree": 2, "disagree": 0, "too_close_to_tell": 1}, "mean_difference": 1.01, "mean_absolute_difference_as_percent_of_the_mean_size": 3.0, "mean_absolute_difference_in_changes_between_members_as_percent_of_their_mean_size": 24.6}, "RPBE against r²SCAN+rVV10": {"on_each_member's_sign": {"agree": 3, "disagree": 0}, "on_each_pair's_order": {"agree": 1, "disagree": 0, "too_close_to_tell": 2}, "mean_difference": -67.9, "mean_absolute_difference_as_percent_of_the_mean_size": 199.8, "mean_absolute_difference_in_changes_between_members_as_percent_of_their_mean_size": 144.6}}}]}